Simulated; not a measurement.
{"title": "Ordered monolayers of R–SH (R = 11-hydroxyundecyl) on bare monoclinic HfO₂(001)", "method": "Plane-wave PAW DFT in VASP 6.6.1, at 0 K with no vibrations. rev-vdW-DF2 relaxed the structures, and r²SCAN+rVV10, optB88-vdW and BEEF-vdW are single points on those. The three vdW-DFs use VASP's recommended PAW datasets at 500 eV, and r²SCAN+rVV10 harder ones at 600 eV. The single points have real-space projectors, a dipole correction and on a metal a finer mesh of k-points than the relaxations. Smearing is Gaussian, of 0.15 eV on a metal and otherwise 0.03, and energies are extrapolated to none. At each density, rigid molecules with extended chains were packed from random starts, the learned potential PET-MAD-S with D3 relaxed and varied the best of those, and DFT relaxed the lowest few. The free molecule is the lowest of up to four conformers, with its chain extended. A second search on the potential began from the lowest arrangements of the heads and their protons that it had found with ethyl tails.", "known_errors": "This kind of calculation missed our marks against measured monolayers, each of which was compared at its measured density, or else at the one with the lowest energy per molecule. For 33 layers the change of work function was off by 0.5 to 0.6 eV (69 to 87%, by the functional), mostly too negative, which is about as poor as guessing one value. Only 8 of those were measured from a clean face, and there rev-vdW-DF2 was off by 0.4 eV (56%). The tilts of 22 were off by 23° (109%), mostly too large. The thicknesses of 13 were off by 18%, and the densities of 18 by 19%, both mostly too small. The energies are unchecked. A second, harder search of 55 random layers found a packing over 0.1 eV lower for 3 of them, by up to 0.3 eV (16%). It moved their changes of work function, which depend strongly on the packing, by about 0.14 eV (12%) on average, and by up to 1.6 eV. Finer k-points moved 16 layers' energies by at most 0.02 eV (0.3% on average). The layer is a perfect crystal with at most three molecules in its cell, on a flat face. So small a cell can space the heads unevenly, which overstates a layer's crowding. A real layer has disordered chains, domains and pinholes, and may rebuild the face, as thiolates do on Cu, Ag and Au by binding adatoms. The search started from the stated form of the head, with acidic protons free to move, so another form may be lower. No barrier to forming the layer, or to its falling apart, was calculated. The energies leave out the entropy that a gas loses on binding, and any solvent, so they don't by themselves say which density forms. ", "face": {"name": "bare monoclinic HfO₂(001)", "made": "The slab was cut from the bulk crystal, with 4 trilayers, of which the lowest is held. Its back is bare and relaxed. It keeps the lattice constants of r²SCAN+rVV10, and was relaxed again in each layer's own cell.", "reference": "In some cells the clean face takes another form, which in rev-vdW-DF2 lowers its energy by 0.26 eV per nm², and changes its work function by +0.32 eV. The energies and changes of work function all count from that form, whose gain per area and vacuum level are from runs in one such cell."}, "molecule": {"formula": "C₁₁H₂₄OS", "smiles": "SCCCCCCCCCCCO", "R": "11-hydroxyundecyl"}, "equation": "R–SH → RS* + H*", "notation": "* marks what is on the face, and a negative energy is downhill from the clean face and the gas. The H* is on one of the face's anions. A tilt is from the face's normal, and the thickness runs from the clean face's highest atom to each molecule's highest, both other than H, and is averaged over the cell's molecules. The change of work function is that of the vacuum level over the face, against that under the slab. It leaves out band bending.", "layers": [{"molecules_per_nm²": 3.79, "area_per_molecule_Å²": 26.4, "molecules_in_the_cell": 1, "k_points": "3×3", "energy_of_the_equation_per_molecule_eV": {"rev-vdW-DF2": -2.4, "r²SCAN+rVV10": -2.67, "optB88-vdW": -2.85, "BEEF-vdW": -1.67}, "energy_per_area_in_rev-vdW-DF2_eV_per_nm²": -9.1, "change_of_work_function_eV": {"rev-vdW-DF2": -1.31, "r²SCAN+rVV10": -1.3, "optB88-vdW": -1.3, "BEEF-vdW": -1.23}, "tilt_of_each_tail_degrees": [49], "thickness_Å": 11.1, "gauche_bonds_within_the_cell's_tails": 0, "each_molecule's_bonds_to_the_face_Å": ["S–Hf 2.60, S–Hf 2.99"], "packings_relaxed_with_the_potential": 174, "DFT's_other_packings_above_it_eV_per_molecule": [0.11, 0.14]}, {"molecules_per_nm²": 2.53, "area_per_molecule_Å²": 39.6, "molecules_in_the_cell": 2, "k_points": "2×3", "energy_of_the_equation_per_molecule_eV": {"rev-vdW-DF2": -2.3, "r²SCAN+rVV10": -2.54, "optB88-vdW": -2.74, "BEEF-vdW": -1.77}, "energy_per_area_in_rev-vdW-DF2_eV_per_nm²": -5.8, "change_of_work_function_eV": {"rev-vdW-DF2": -1.44, "r²SCAN+rVV10": -1.43, "optB88-vdW": -1.43, "BEEF-vdW": -1.38}, "tilt_of_each_tail_degrees": [65, 64], "thickness_Å": 7.9, "gauche_bonds_within_the_cell's_tails": 0, "each_molecule's_bonds_to_the_face_Å": ["S–Hf 2.58, S–Hf 2.91", "S–Hf 2.56"], "packings_relaxed_with_the_potential": 411, "DFT's_other_packings_above_it_eV_per_molecule": [0.0, 0.13], "notes_on_the_results": {"doubts": ["One of the face's O has moved by 1.7 Å under the layer, and the values include that change of the face."]}}], "between_the_densities": {"molecules_per_nm²_with_the_lowest_energy_per_molecule": {"rev-vdW-DF2": 3.79, "r²SCAN+rVV10": 3.79, "optB88-vdW": 3.79, "BEEF-vdW": 2.53}, "one_density_is_within_0.05_eV_of_the_lowest_in_every_method": false, "energy_of_each_added_molecule_eV": {"from 2.53 to 3.79 per nm²": {"rev-vdW-DF2": -2.6, "r²SCAN+rVV10": -2.9, "optB88-vdW": -3.1, "BEEF-vdW": -1.5}}, "note": "An added molecule's energy is a small difference between two layers, which magnifies their errors several times."}, "structure_of_one_layer": {"molecules_per_nm²": 3.79, "cell_Å": [[5.089, 0.0, 0.0], [0.0, 5.184, 0.0], [0.0, 0.0, 48.0]], "atoms_Å": ["O 4.04 3.69 1.00 held", "O 1.29 1.03 1.26 held", "Hf 2.81 4.95 1.89 held", "Hf 0.11 2.40 2.10 held", "O 1.55 3.67 2.67 held", "O 3.63 1.30 3.00 held", "O 3.94 3.97 3.57", "O 0.85 1.63 4.02", "Hf 2.48 2.81 4.46", "Hf 4.74 0.22 4.83", "O 1.27 4.22 5.25", "O 3.16 1.30 5.75", "O 3.62 3.83 6.15", "O 0.40 0.92 6.73", "Hf 2.08 4.96 7.08", "Hf 4.30 2.37 7.50", "O 0.90 3.50 7.84", "O 2.77 1.25 8.40", "O 3.21 3.91 8.77", "O -0.03 1.74 9.43", "Hf 1.60 2.89 9.75", "Hf 3.94 0.16 10.04", "O 0.52 4.37 10.43", "O 2.45 1.38 10.95", "S 3.04 4.05 12.10", "C 4.39 2.98 12.72", "C 4.01 2.14 13.94", "C 5.22 1.32 14.41", "C 4.91 0.38 15.57", "C 6.15 -0.37 16.06", "C 5.87 -1.34 17.20", "C 7.12 -2.02 17.74", "C 6.85 -3.00 18.88", "C 8.12 -3.65 19.43", "C 7.85 -4.65 20.55", "C 9.12 -5.29 21.08", "O 8.76 -6.31 22.02", "H 4.70 2.31 11.90", "H 5.25 3.62 12.94", "H 3.18 1.46 13.72", "H 3.66 2.80 14.76", "H 5.60 0.72 13.55", "H 6.04 2.01 14.69", "H 4.48 0.96 16.41", "H 4.13 -0.34 15.26", "H 6.92 0.37 16.38", "H 6.61 -0.91 15.21", "H 5.14 -2.10 16.87", "H 5.37 -0.79 18.03", "H 7.85 -1.26 18.07", "H 7.62 -2.57 16.91", "H 6.33 -2.46 19.71", "H 6.15 -3.78 18.54", "H 8.80 -2.86 19.80", "H 8.65 -4.16 18.60", "H 7.18 -5.46 20.18", "H 7.32 -4.15 21.38", "H 9.76 -4.52 21.55", "H 9.70 -5.73 20.24", "H 9.58 -6.62 22.46", "H 2.33 1.31 11.91"]}, "run_times": ["rev-vdW-DF2 relaxation of a molecule in VASP, with the learned potential PET-MAD-S choosing the steps, 4 runs (37 atoms): 345 to 493 s each on 32 vCPUs (AMD EPYC, Intel Xeon).", "single points of a molecule in VASP, in rev-vdW-DF2, optB88-vdW, BEEF-vdW (37 atoms): 361 s on 32 vCPUs (AMD EPYC).", "single points of a molecule in VASP, in r²SCAN+rVV10 (37 atoms): 386 s on 32 vCPUs (Intel Xeon).", "search over packings with the learned potential PET-MAD-S and D3, 6 runs (33 to 61 atoms): 91 to 276 s each on 16 vCPUs (AMD EPYC, Intel Xeon).", "rev-vdW-DF2 relaxation in VASP, with the learned potential PET-MAD-S choosing the steps, 8 runs (61 to 146 atoms): 244 to 1,432 s each on 32 vCPUs (AMD EPYC, Intel Xeon).", "rev-vdW-DF2 relaxation in VASP, with the learned potential PET-MAD-S choosing the steps, 2 runs (24 atoms): 178 to 634 s each on 16 vCPUs (AMD EPYC).", "single points in VASP, in rev-vdW-DF2, optB88-vdW, BEEF-vdW, 3 runs (61 to 146 atoms): 279 to 1,349 s each on 32 vCPUs (AMD EPYC).", "single points in VASP, in r²SCAN+rVV10, 4 runs (24 to 146 atoms): 299 to 3,475 s each on 32 vCPUs (AMD EPYC).", "single points in VASP, in rev-vdW-DF2, with spin, 2 runs (61 to 146 atoms): 271 to 1,287 s each on 32 vCPUs (AMD EPYC).", "single points in VASP, in rev-vdW-DF2, optB88-vdW, BEEF-vdW (24 atoms): 341 s on 16 vCPUs (AMD EPYC).", "search over packings with the learned potential PET-MAD-S and D3, 6 runs (90 to 146 atoms): 448 to 1,369 s each on 32 vCPUs (AMD EPYC, Intel Xeon)."]}